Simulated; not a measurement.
{"series": "Adsorption of ammonia and the methylamines on amorphous Al₂O₃ with 7.2 OH per nm², beyond DFT", "what_changes": "the number of methyl groups", "about": "These values are gathered from the members' own records, and the series may have further members that aren't given here. A pair of members is compared in the methods that have both. The methods disagree on it if two put it in opposite orders, each by more than any stated margin, and it's otherwise too close to tell if one is within that margin. Signs are counted likewise. A percentage is null where the mean size is within the margin. Agreement between methods doesn't show that they're right.", "quantities": [{"quantity": "adsorption energy, in eV", "methods_and_checks": ["Plane-wave PAW DFT, with one adsorbate in a periodic slab's cell. A learned potential proposed the poses, r²SCAN+rVV10 relaxed the best, and the other functionals took its lowest structure, which they relaxed again on metals and left as it was elsewhere, so another form may be lower in them. Each value is for the lowest structure found in which the adsorbate stays whole, counted from the clean slab and the free adsorbate, and is negative for binding. A member that reacted in every start, or in effect in its lowest structure, is missing. Reactions weren't searched for and no barrier was calculated, so a member with no remark on a lower product may be only metastable too. Members can also differ in their cell, as each one's coverage shows, and unlike surfaces in their slab's thickness and in how fully they're ended. The methods beyond DFT are single points on r²SCAN+rVV10's structures. The RPA takes the whole slab and PBEsol's orbitals, and rSE adds renormalised single excitations. A CCSD(T)-corrected value is RPA+rSE's on the slab, or failing that r²SCAN+rVV10's, plus CCSD(T)'s difference from it on a capped cluster."], "members": [{"member": "NH3", "note": "0.9 per nm²; N bonded to the surface's Al at 2.04 Å; counted from a metastable form of the clean slab; in r²SCAN+rVV10 its class is unchecked against measurements; in RPA+rSE its class is unchecked against measurements", "RPA+rSE": -1.21, "RPA": -1.11, "r²SCAN+rVV10": -1.23, "rev-vdW-DF2": -1.14, "RPBE-D3": -1.1, "HSE06-D3": -1.18, "ωB97M-V": -1.22}, {"member": "MeNH2", "note": "0.9 per nm²; N bonded to the surface's Al at 2.03 Å; counted from a metastable form of the clean slab; in r²SCAN+rVV10 its class is unchecked against measurements; in RPA+rSE its class is unchecked against measurements", "RPA+rSE": -1.43, "RPA": -1.29, "r²SCAN+rVV10": -1.44, "rev-vdW-DF2": -1.33, "RPBE-D3": -1.31, "HSE06-D3": -1.39, "ωB97M-V": -1.45}, {"member": "HNMe2", "note": "0.9 per nm²; N bonded to the surface's Al at 2.06 Å; counted from a metastable form of the clean slab; in r²SCAN+rVV10 its class is unchecked against measurements; in RPA+rSE its class is unchecked against measurements", "RPA+rSE": -1.53, "RPA": -1.33, "r²SCAN+rVV10": -1.51, "rev-vdW-DF2": -1.38, "RPBE-D3": -1.4, "HSE06-D3": -1.45, "ωB97M-V": -1.55}], "agreement": {"margin": 0.05, "all methods": {"on_each_member's_sign": {"agree": 3, "disagree": 0}, "on_each_pair's_order": {"agree": 2, "disagree": 0, "too_close_to_tell": 1}}, "RPA against RPA+rSE": {"on_each_member's_sign": {"agree": 3, "disagree": 0}, "on_each_pair's_order": {"agree": 2, "disagree": 0, "too_close_to_tell": 1}, "mean_difference": 0.147, "mean_absolute_difference_as_percent_of_the_mean_size": 10.6, "mean_absolute_difference_in_changes_between_members_as_percent_of_their_mean_size": 31.3}, "r²SCAN+rVV10 against RPA+rSE": {"on_each_member's_sign": {"agree": 3, "disagree": 0}, "on_each_pair's_order": {"agree": 3, "disagree": 0}, "mean_difference": -0.00333, "mean_absolute_difference_as_percent_of_the_mean_size": 1.2, "mean_absolute_difference_in_changes_between_members_as_percent_of_their_mean_size": 12.5}, "rev-vdW-DF2 against RPA+rSE": {"on_each_member's_sign": {"agree": 3, "disagree": 0}, "on_each_pair's_order": {"agree": 2, "disagree": 0, "too_close_to_tell": 1}, "mean_difference": 0.107, "mean_absolute_difference_as_percent_of_the_mean_size": 7.7, "mean_absolute_difference_in_changes_between_members_as_percent_of_their_mean_size": 25.0}, "RPBE-D3 against RPA+rSE": {"on_each_member's_sign": {"agree": 3, "disagree": 0}, "on_each_pair's_order": {"agree": 3, "disagree": 0}, "mean_difference": 0.12, "mean_absolute_difference_as_percent_of_the_mean_size": 8.6, "mean_absolute_difference_in_changes_between_members_as_percent_of_their_mean_size": 6.3}, "HSE06-D3 against RPA+rSE": {"on_each_member's_sign": {"agree": 3, "disagree": 0}, "on_each_pair's_order": {"agree": 3, "disagree": 0}, "mean_difference": 0.05, "mean_absolute_difference_as_percent_of_the_mean_size": 3.6, "mean_absolute_difference_in_changes_between_members_as_percent_of_their_mean_size": 15.6}, "ωB97M-V against RPA+rSE": {"on_each_member's_sign": {"agree": 3, "disagree": 0}, "on_each_pair's_order": {"agree": 3, "disagree": 0}, "mean_difference": -0.0167, "mean_absolute_difference_as_percent_of_the_mean_size": 1.2, "mean_absolute_difference_in_changes_between_members_as_percent_of_their_mean_size": 3.1}}}]}